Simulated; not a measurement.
{"formula": "Sr5RhCl5", "space_group": "C2/m", "property": "a calculation that gave no result", "of": {"calculation": "a calculation of field gradients", "settings": {"element": "Cl", "spin_orbit": false}}, "method": {"name": "a calculation of field gradients, for the crystal as relaxed in r²SCAN+rVV10", "program": "dft"}, "notes": ["The remaining notes are on the crystal's structure and ground state.", "r²SCAN+rVV10 can choose the wrong magnetic order, or give one to a crystal that really has none."], "caution": "The crystal's structure or ground state is in some doubt; see the notes after the results.", "structure": {"cell": {"a": 14.199, "b": 5.921, "c": 8.708, "beta": 105.9}, "sites": [["Sr", "2a", 0, 0, 0], ["Sr", "4i", 0.3502, 0, 0.6856], ["Sr", "4i", 0.3609, 0, 0.1658], ["Rh", "2b", 0, 0.5, 0], ["Cl", "2d", 0, 0.5, 0.5], ["Cl", "4i", 0.1912, 0, 0.8586], ["Cl", "4i", 0.2107, 0, 0.3546]], "relaxed_in": "r²SCAN+rVV10", "starting_structure": "a guess, made by putting other elements into a known structure and scaling its cell"}, "ground_state": {"method": "r²SCAN+rVV10", "program": "dft", "energy_above_hull_meV_per_atom": 82, "magnetic_order": "antiferromagnetic"}, "notes_on_the_results": {"notes": ["The electrons settled in another state when they were calculated again.", "The remaining notes are on the crystal's structure and ground state.", "In r²SCAN+rVV10, a gap as narrow as this crystal's is often half the real one, or less."]}, "run_times": {"this_calculation": ["r²SCAN+rVV10 single point with electric field gradients (22 atoms, 60 k-points, spin-polarised): 5.0 min on 16 vCPUs (Intel Xeon)."]}}